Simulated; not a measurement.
{"formula": "Pd2AuSi4", "space_group": "R-3m", "property": "Bader charges", "method": {"name": "r²SCAN, with Bader's analysis of the density", "program": "our DFT code", "known_error": "In our tests on over 100 crystals, our DFT code's and VASP's mean charges of an element differed by 0.01 e in the median, and by about 0.3 e at most, in perchlorates, where our DFT code's match a calculation with all the electrons."}, "notes": ["Sites are numbered by element in the order of the structure's list, and are given only where an element's atoms differ by 0.05 e or more.", "A Bader charge is not an oxidation state: in a salt it's usually smaller, and in an alloy it also counts how the atoms share the space.", "Our own script averages the atoms' charges, and gives any maximum of the density on a bond between two like atoms of a non-metal or metalloid to those atoms.", "Electrons between the atoms, as in an electride, count as an atom's unless the density has a maximum there.", "The values leave out spin–orbit coupling."], "structure": {"cell": {"a": 3.879, "c": 26.36}, "sites": [["Pd", "6c", 0, 0, 0.1024], ["Au", "3a", 0, 0, 0], ["Si", "6c", 0, 0, 0.1944], ["Si", "6c", 0, 0, 0.3871]], "relaxed_in": "r²SCAN", "starting_structure": "a guess, made by putting other elements into a known structure and scaling its cell"}, "values": {"mean_charges_e": {"Pd": -0.91, "Au": -0.7, "Si": 0.63}, "charges_of_unlike_sites_e": {"Si1": 0.68, "Si2": 0.58}, "mean_basin_volumes_Å3": {"Pd": 18.2, "Au": 21.6, "Si": 14.1}}, "ground_state": {"method": "r²SCAN", "program": "our DFT code", "energy_above_hull_meV_per_atom": 152, "magnetic_order": "none"}, "run_times": {"this_property": ["Our DFT code, r²SCAN single point with Bader charges (7 atoms, 800 k-points): 20 s on 4 vCPUs (AMD EPYC)."]}}